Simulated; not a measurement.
{"material": "amorphous Sb₂₀As₁₃Se₆₇", "family": "chalcogenide glasses", "design": {"Ge": 0, "As": 13, "Sb": 20, "Si": 0, "Ga": 0, "chalcogens": {"Se": 100}}, "nominal_atomic_percent": {"Sb": 20, "As": 13, "Se": 67.0}, "method": "One small cell of this glass. Two learned potentials were used, both NEPs fitted to r²SCAN-D3. The second is the first, fitted further with 1,739 structures of Sb with S, Se or Te. The second quenched this cell from the melt, at the density of its own larger glasses. The first's quench, which is also among the runs, only gave the glass's own record its density. r²SCAN-D3 in the DFT code relaxed the atoms without spin, with the volume held, and HSE06 was run on the result. A gap lies between a cell's highest filled and lowest empty levels at Γ. The gap without tail states leaves about four orbitals per hundred atoms out of each band. The formation energy is from the elements' crystals, with no correction. The quench is many orders of magnitude faster than any real melt's, and the glass has no hydrogen or pores, so a deposited film may be denser or lighter. This composition may crystallise or unmix when it is really melted. The potentials' structures are approximate, which can leave the gaps a little too narrow, and the second's haven't been compared with measurements. No glass with Sb and without Ge was compared with measurements.", "check_against_measurements": "None of these values has been checked against measurements.", "atoms_in_the_cell": {"As": 10, "Sb": 16, "Se": 53}, "shows_crystalline_order": false, "formation_energy_ev_per_atom": -0.089, "r2scan_gap_ev": null, "r2scan_gap_without_tail_states_ev": 1.628, "hse06_gap_ev": null, "hse06_gap_without_tail_states_ev": 2.083, "relaxation": {"converged": true, "largest_force_left_ev_per_angstrom": 0.034}, "structure_from_the_learned_potential": {"cubic_cell_side_angstrom": 13.349, "positions_angstrom": {"As": [[11.927, 4.073, 1.853], [12.733, 4.007, 11.522], [7.804, 4.229, 3.385], [4.254, 11.181, 0.079], [8.366, 6.072, 13.167], [4.978, 3.463, 1.294], [12.836, 12.251, 1.059], [4.084, 2.484, 8.125], [1.504, 8.948, 8.378], [5.763, 4.69, 10.739]], "Sb": [[10.533, 0.884, 0.866], [3.686, 11.232, 2.745], [9.43, 12.661, 6.127], [2.627, 6.093, 1.481], [8.557, 2.017, 11.288], [7.488, 9.451, 0.027], [7.657, 7.346, 5.102], [11.311, 7.788, 11.087], [7.757, 3.223, 7.013], [3.086, 6.706, 5.616], [4.586, 0.44, 5.202], [11.522, 7.483, 2.749], [12.228, 1.022, 8.238], [6.899, 13.283, 2.017], [0.743, 0.456, 4.587], [2.019, 11.134, 11.786]], "Se": [[1.001, 4.158, 8.111], [8.696, 11.769, 9.992], [0.281, 8.703, 1.729], [6.218, 11.069, 3.316], [5.075, 5.719, 0.519], [12.532, 11.493, 9.957], [5.618, 10.169, 9.624], [6.182, 12.531, 12.914], [4.797, 8.602, 6.364], [1.188, 13.212, 13.05], [6.215, 1.321, 7.965], [0.549, 7.521, 11.705], [8.119, 4.336, 10.182], [13.066, 5.463, 3.474], [0.353, 11.639, 3.209], [3.154, 3.918, 2.807], [10.81, 6.062, 13.04], [11.192, 5.82, 9.369], [12.489, 9.526, 8.624], [11.44, 8.987, 4.918], [12.131, 12.672, 6.17], [3.548, 2.577, 12.891], [11.509, 1.991, 3.05], [9.319, 12.297, 2.082], [5.068, 8.096, 8.656], [2.49, 12.46, 5.985], [4.877, 4.764, 8.428], [12.715, 3.146, 6.772], [7.94, 7.73, 11.447], [3.071, 12.903, 10.198], [8.105, 7.577, 1.726], [9.507, 5.47, 4.564], [12.436, 10.007, 0.166], [8.432, 2.564, 0.488], [4.939, 8.909, 13.349], [8.121, 7.057, 7.687], [1.592, 6.894, 9.716], [0.392, 3.442, 0.362], [3.273, 7.846, 3.296], [4.06, 11.575, 8.527], [1.183, 2.96, 10.142], [6.048, 5.293, 4.666], [7.748, 2.115, 4.601], [9.571, 1.372, 7.914], [10.608, 11.341, 11.356], [10.49, 7.015, 7.507], [3.547, 2.743, 5.775], [5.264, 2.384, 11.274], [3.67, 0.497, 2.703], [0.928, 8.022, 6.249], [9.175, 10.783, 7.947], [11.274, 2.112, 11.125], [9.363, 9.94, 4.548]]}}, "structure_relaxed_by_dft": {"cubic_cell_side_angstrom": 13.349, "positions_angstrom": {"As": [[11.721, 4.188, 1.99], [12.506, 4.133, 11.55], [7.959, 4.211, 3.509], [4.025, 11.184, 13.226], [8.573, 6.247, 13.184], [4.905, 3.359, 1.47], [12.69, 12.269, 1.187], [4.15, 2.326, 8.13], [2.039, 8.343, 8.435], [5.634, 4.755, 10.591]], "Sb": [[10.605, 1.063, 0.848], [3.727, 11.111, 2.585], [9.803, 12.406, 5.586], [2.862, 6.099, 1.26], [8.468, 2.075, 11.235], [7.401, 9.555, 13.318], [7.603, 7.177, 5.282], [11.562, 8.115, 11.081], [7.947, 3.082, 6.967], [3.322, 6.285, 5.275], [4.475, 0.178, 5.247], [11.867, 7.615, 2.979], [12.116, 1.359, 8.176], [6.85, 13.339, 1.851], [0.753, 0.188, 4.541], [1.491, 11.278, 11.564]], "Se": [[0.913, 4.319, 8.412], [8.031, 11.746, 9.41], [0.38, 8.667, 1.48], [6.308, 11.011, 2.957], [5.436, 5.639, 0.96], [12.373, 11.862, 10.232], [6.03, 10.643, 9.724], [5.825, 12.699, 12.824], [4.749, 8.345, 6.128], [1.095, 13.246, 13.16], [6.331, 1.292, 8.02], [0.699, 7.439, 11.9], [8.036, 4.436, 10.25], [13.248, 5.419, 3.441], [0.403, 11.381, 3.137], [2.861, 3.888, 2.668], [10.948, 6.176, 13.135], [11.338, 6.272, 9.208], [12.377, 9.821, 9.049], [12.198, 8.88, 5.266], [12.352, 12.557, 6.376], [3.523, 2.859, 12.889], [11.451, 2.058, 3.173], [9.268, 12.368, 1.779], [4.42, 7.91, 8.412], [2.413, 12.092, 5.972], [4.74, 4.641, 8.305], [12.644, 3.408, 6.762], [8.126, 7.871, 11.416], [2.811, 13.015, 10.106], [8.256, 7.846, 1.687], [9.598, 5.435, 4.821], [12.21, 10.116, 0.185], [8.426, 2.588, 0.459], [4.856, 8.937, 13.006], [7.841, 7.141, 7.891], [2.079, 6.66, 10.165], [13.334, 3.383, 0.344], [3.09, 7.802, 3.212], [4.124, 11.665, 8.682], [1.017, 2.943, 10.314], [6.137, 5.031, 4.892], [7.946, 2.04, 4.55], [9.546, 1.08, 7.824], [10.699, 11.838, 11.872], [10.187, 7.507, 7.603], [3.481, 2.495, 5.799], [5.194, 2.476, 11.29], [3.532, 0.396, 2.789], [1.142, 7.034, 6.577], [8.829, 10.767, 7.34], [11.088, 2.229, 10.919], [10.104, 9.875, 4.628]]}}, "notes_on_the_results": {"why_null": "Values of r2scan_gap_ev and hse06_gap_ev that aren't known to be sound are left out."}, "run_times": ["the first learned potential's quench at 0.5 K/ps in LAMMPS, 4 melts to a run, 4 runs (400 atoms): 6,451 to 6,506 s each on 4 vCPUs (AMD EPYC).", "the second learned potential's quench at 0.5 K/ps in LAMMPS, 16 melts to a run: 7,286 s on 16 vCPUs (AMD EPYC).", "the second learned potential's quench of small cells in LAMMPS, 6 cells to a run: 143 s on 8 vCPUs (AMD EPYC).", "r²SCAN-D3 relaxation of the atoms in the DFT code, 6 cells to a run: 703 s on 16 vCPUs (Intel Xeon).", "HSE06 single point, 6 cells to a run: 178 s on 16 vCPUs (AMD EPYC).", "r²SCAN-D3 single point, 6 cells to a run: 116 s on 16 vCPUs (Intel Xeon)."]}